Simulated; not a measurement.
{"material": "P2₁/m ZrS₃(001) on Pnma CaMnO₃(100)", "family": "junctions of semiconductors and insulators", "design": {"substrate": "CaMnO3", "film": "ZrS3", "fit": 1}, "method": "One abrupt interface between two stoichiometric slabs in vacuum, at 0 K, with the film strained to the substrate. Indices are on the axes of each space group's standard setting. Each crystal was relaxed beforehand in r²SCAN+rVV10 in VASP. The learned potential PET-MAD ranked its faces and endings, and with D3 chose the arrangement, and but for magnetic metals and some other magnets set the film's thinning and inner displacements and each slab's far face, which DFT holds as they are. r²SCAN+rVV10 in our DFT code (PAW, 480 eV, dipole correction) relaxed up to 6 Å on each side of the interface, and the same atoms of each slab alone, for up to three pairs of endings. The values are those of the pair with the highest work of separation less the cost of its two cuts, which is the potential's less what the bare slabs gain in DFT. Band edges are those of the unstrained bulk crystals in HSE06, plus any spin–orbit shift from r²SCAN in VASP, lined up by the atoms' potentials in each slab's middle, and followed to the interface along any field there.", "check_against_measurements": {"summary": "The valence offsets were compared with published measurements on 103 pairs, whatever face was measured, and the conduction offsets on 40, many of them derived from measured gaps. They were 0.91 and 0.93 eV off (root mean square). Half of the valence offsets were within 0.38 eV, but 19 missed by over 1 eV, and the worst by 3.9 eV. Sorted afterwards, those with a face that is said to be made neutral by a partly filled plane, or with a warning of a field, did no better than predicting no change, and those with a gap of over 6 eV were about 1.2 eV off. The work and the dipole are unchecked. About a fifth of the library was added after this comparison: most of its magnets, ordered alloys and semimetals, every crystal of over 24 atoms, and those with Pr, Nd or a noble gas.", "properties": {"valence offset": {"bar": "missed, with a mean error in a change of 0.92 eV, against a bar of 0.35 and 1.76 for predicting no change", "least_change_taken_as_resolved": "0.95 eV"}, "conduction offset": {"bar": "missed, with a mean error in a change of 0.70 eV, against a bar of 0.35 and 1.42 for predicting no change", "least_change_taken_as_resolved": "0.95 eV"}}}, "warnings": ["Real CaMnO₃ has another antiferromagnetic order than this one.", "HSE06 can miss a magnet's gap by over 1 eV. It makes those of iron(III)'s and chromium(III)'s oxides too wide, and those of manganese(II)'s compounds too narrow.", "Nothing tests how far the two crystals would react in time, or whether this interface could be grown. Other faces, endings or oxygen contents can give very different values."], "substrate": {"formula": "CaMnO3", "space_group": "Pnma", "lattice_lengths_A": [5.281, 7.41, 5.243], "face": "(100)", "cells_in_the_ending": 1, "outer_planes_before_relaxing": "O₂, CaMn₂O₂ at 1.1 Å, Ca at 1.3 Å, O₂ at 2.2 Å", "on_the_relaxed_bare_face": "each element's outermost atom lies at a depth of 0.0 Å for O, 0.8 Å for Ca and 1.1 Å for Mn", "space_group_note": "The group is that without the spins. The cell was relaxed in a magnetic order of lower symmetry.", "hse06_gap_eV": 1.91, "r2scan_rvv10_gap_without_spin_orbit_coupling_eV": 1.12, "spin_orbit_coupling_included": false, "bare_ionisation_energy_eV": 7.57, "bare_electron_affinity_eV": 5.66}, "film": {"formula": "ZrS3", "space_group": "P2_1/m", "lattice_lengths_A": [5.143, 3.637, 9.022], "face": "(001)", "cells_in_the_ending": 1, "outer_planes_before_relaxing": "S₂, Zr at 1.6 Å, S at 2.5 Å", "on_the_relaxed_bare_face": "each element's outermost atom lies at a depth of 0.0 Å for S and 1.6 Å for Zr", "note": "The lattice lengths are the unstrained crystal's, and the bare levels the strained film's.", "hse06_gap_eV": 1.97, "r2scan_rvv10_gap_without_spin_orbit_coupling_eV": 1.43, "spin_orbit_coupling_included": true, "bare_ionisation_energy_eV": 6.67, "bare_electron_affinity_eV": 4.7}, "fit": "2 cells of ZrS₃(001) on 1 of CaMnO₃(100), with [100] along [001], in 38.9 Å² and 138 atoms; the film is strained by +1.9% and +1.9% in the plane and −1.0% along its normal", "values": {"valence_offset_eV": 0.58, "conduction_offset_eV": 0.64, "work_of_separation_J_per_m2": 0.4, "shortest_distance_across_A": 3.11, "interface_dipole_eV": -0.32, "alignment": "staggered (type II), with the lower conduction edge in CaMnO₃ and the higher valence edge in ZrS₃"}, "standard_errors": {}, "definitions": {"valence_offset_eV": "The film's valence edge less the substrate's.", "conduction_offset_eV": "The film's conduction edge less the substrate's.", "work_of_separation_J_per_m2": "The energy to part the interface into two relaxed slabs, with the film still strained.", "shortest_distance_across_A": "The shortest distance between an atom of the substrate and one of the film.", "interface_dipole_eV": "How far joining raises the film's levels against the substrate's, from where a common vacuum level puts them."}, "search": ["the learned potential PET-MAD, with D3's dispersion, relaxed 32 placings, and has a work of separation of 0.45 J/m² for this one", "CaMnO₃ ends, before relaxing and in one cell of its face, in O₂, CaMn₂O₂ at 1.1 Å, Ca at 1.3 Å, O₂ at 2.2 Å", "ZrS₃ ends, before relaxing and in one cell of its face, in S₂, Zr at 1.6 Å, S at 2.5 Å", "the potential has no spin, and was given Ge in place of Mn"], "other_endings": [], "bonding": "shortest distance across 3.11 Å (S–Ca, the film's atom first); contacts within 1.17 times their covalent radii and 0.7 Å of both atoms' shortest: S–Ca 2.6 per nm² at 3.11 Å", "magnetism": ["bulk CaMnO₃ is antiferromagnetic, with 2.7 µB on Mn, which came lowest from 4 collinear starts in VASP's r²SCAN before it was relaxed, by 2 meV for each magnetic atom; longer and non-collinear orders weren't tried, and the real crystal's may differ", "in our DFT code's spheres, which differ from VASP's, its magnetic atoms nearest the interface have 2.2 µB on Mn, against 2.2 µB on Mn at the bare face; inside the slab they have 2.4 µB on Mn", "CaMnO₃'s cells are counted as magnetic ones, and its slab's moments needn't cancel", "with spins started as in the bulk, the joined cell has 0.0 µB, and its parts 0.0"], "moments_of_the_structures_atoms_bohr_magnetons": [-0.08, 0.08, 0.0, 0.0, 2.26, -2.27, -0.0, -0.0, -0.03, 0.03, -0.02, 0.02, -0.0, 0.0, 2.46, -2.46, -0.0, 0.0, -0.04, 0.04, -0.05, 0.05, 0.0, -0.0, 2.44, -2.44, -0.0, 0.0, -0.05, 0.05, -0.04, 0.04, 0.0, -0.0, 2.44, -2.44, -0.0, -0.0, -0.04, 0.04, -0.05, 0.05, 0.0, 0.0, 2.44, -2.44, 0.0, -0.0, -0.05, 0.05, -0.04, 0.04, 0.0, 0.0, 2.44, -2.44, 0.0, -0.0, -0.04, 0.04, -0.05, 0.05, -0.0, -0.0, 2.44, -2.44, 0.0, -0.0, -0.05, 0.05, -0.05, 0.05, -0.0, -0.0, 2.43, -2.43, -0.0, -0.0, -0.02, 0.02, -0.05, 0.05, -0.0, 0.0, 2.23, -2.22, 0.0, 0.0, -0.08, 0.08, -0.0, -0.0, 0.0, -0.0, -0.0, -0.0, 0.0, 0.0, -0.0, -0.0, 0.0, -0.0, 0.0, 0.0, -0.0, -0.0, 0.0, -0.0, -0.0, -0.0, 0.0, -0.0, 0.0, -0.0, -0.0, -0.0, 0.0, -0.0, -0.0, -0.0, 0.0, 0.0, -0.0, -0.0, 0.0, -0.0, 0.0, 0.0, -0.0, -0.0, -0.0, 0.0, 0.0, 0.0, -0.0, 0.0, -0.0, 0.0], "structure": {"cell_A": [[5.243, 0.0, 0.0], [0.0, 7.41, 0.0], [0.0, 0.0, 64.0]], "symbols": "O O Ca O Mn Mn O Ca O O O O Ca O Mn Mn O Ca O O O O Ca O Mn Mn O Ca O O O O Ca O Mn Mn O Ca O O O O Ca O Mn Mn O Ca O O O O Ca O Mn Mn O Ca O O O O Ca O Mn Mn O Ca O O O O Ca O Mn Mn O Ca O O O O Ca O Mn Mn O Ca O O S S Zr S S Zr S S S S Zr S S Zr S S S S Zr S S Zr S S S S Zr S S Zr S S S S Zr S S Zr S S S S Zr S S Zr S S", "substrate_atoms": 90, "positions_from_the_learned_potential_A": [[3.85, 3.59, 7.46], [3.85, 0.11, 7.47], [2.81, 5.56, 8.09], [0.49, 1.85, 8.44], [5.18, 0.06, 8.61], [5.18, 3.64, 8.61], [5.15, 5.56, 8.52], [2.75, 1.85, 8.5], [1.61, 3.95, 9.48], [1.61, 7.17, 9.48], [4.22, 3.47, 10.15], [4.22, 0.24, 10.15], [0.08, 5.56, 10.94], [2.29, 1.85, 11.04], [2.63, 0.01, 11.12], [2.63, 3.69, 11.12], [2.97, 5.56, 11.18], [0.0, 1.85, 11.41], [1.12, 3.95, 12.24], [1.12, 7.17, 12.24], [3.73, 3.45, 12.69], [3.73, 0.25, 12.69], [2.58, 5.56, 13.58], [0.35, 1.85, 13.74], [0.0, 0.0, 13.79], [0.0, 3.7, 13.79], [4.89, 5.56, 13.84], [2.66, 1.85, 14.0], [1.52, 3.97, 14.9], [1.52, 7.15, 14.9], [4.14, 3.44, 15.32], [4.14, 0.26, 15.32], [0.04, 5.56, 16.22], [2.27, 1.85, 16.38], [2.62, 0.0, 16.43], [2.62, 3.7, 16.43], [2.97, 5.56, 16.48], [5.2, 1.85, 16.64], [1.1, 3.97, 17.54], [1.1, 7.15, 17.54], [3.72, 3.44, 17.96], [3.72, 0.26, 17.96], [2.58, 5.56, 18.86], [0.35, 1.85, 19.02], [0.0, 0.0, 19.07], [0.0, 3.7, 19.07], [4.89, 5.56, 19.12], [2.66, 1.85, 19.28], [1.52, 3.97, 20.18], [1.52, 7.15, 20.18], [4.14, 3.44, 20.6], [4.14, 0.26, 20.6], [0.04, 5.56, 21.5], [2.27, 1.85, 21.66], [2.62, 0.0, 21.71], [2.62, 3.7, 21.71], [2.97, 5.56, 21.76], [5.2, 1.85, 21.92], [1.1, 3.97, 22.82], [1.1, 7.15, 22.82], [3.72, 3.44, 23.24], [3.72, 0.26, 23.24], [2.58, 5.56, 24.14], [0.35, 1.85, 24.3], [0.0, 0.0, 24.35], [0.0, 3.7, 24.35], [4.89, 5.56, 24.4], [2.66, 1.85, 24.56], [1.52, 3.95, 25.44], [1.52, 7.16, 25.44], [4.12, 3.47, 25.89], [4.12, 0.24, 25.89], [5.24, 5.56, 26.73], [2.28, 1.85, 26.93], [2.61, 7.4, 27.02], [2.61, 3.72, 27.02], [2.95, 5.56, 27.1], [5.18, 1.85, 27.17], [1.02, 3.94, 27.97], [1.02, 7.18, 27.97], [3.62, 3.45, 28.66], [3.62, 0.25, 28.66], [2.49, 5.56, 29.68], [0.13, 1.85, 29.55], [0.05, 7.35, 29.5], [0.06, 3.76, 29.5], [4.76, 5.56, 29.62], [2.43, 1.85, 30.08], [1.35, 3.84, 30.67], [1.35, 7.28, 30.67], [3.55, 0.03, 56.53], [0.37, 0.01, 56.54], [4.59, 1.87, 54.98], [1.97, 1.87, 54.08], [4.59, 0.02, 53.13], [1.96, 0.02, 52.24], [0.92, 1.88, 50.7], [2.99, 1.87, 50.68], [4.75, 0.04, 47.67], [1.57, 0.02, 47.66], [0.53, 1.88, 46.12], [3.15, 1.88, 45.24], [0.53, 0.02, 44.27], [3.15, 0.02, 43.39], [2.11, 1.88, 41.85], [4.18, 1.87, 41.83], [0.69, 0.04, 38.81], [2.76, 0.02, 38.81], [1.72, 1.88, 37.26], [4.34, 1.88, 36.37], [1.73, 0.02, 35.42], [4.35, 0.01, 34.53], [3.37, 1.89, 32.92], [0.19, 1.87, 33.06], [3.55, 3.73, 56.53], [0.37, 3.72, 56.54], [4.59, 5.58, 54.98], [1.97, 5.58, 54.08], [4.59, 3.73, 53.13], [1.96, 3.73, 52.24], [0.92, 5.59, 50.7], [2.99, 5.57, 50.68], [4.75, 3.74, 47.67], [1.57, 3.72, 47.66], [0.53, 5.58, 46.12], [3.15, 5.58, 45.24], [0.53, 3.73, 44.27], [3.15, 3.73, 43.39], [2.11, 5.59, 41.85], [4.18, 5.57, 41.83], [0.69, 3.74, 38.81], [2.76, 3.72, 38.81], [1.72, 5.58, 37.26], [4.34, 5.58, 36.38], [1.73, 3.73, 35.42], [4.36, 3.74, 34.54], [3.36, 5.59, 32.93], [0.18, 5.57, 33.06]], "relaxed_positions_A": [[3.85, 3.59, 7.46], [3.85, 0.11, 7.47], [2.81, 5.56, 8.09], [0.49, 1.85, 8.44], [5.18, 0.06, 8.61], [5.18, 3.64, 8.61], [5.15, 5.56, 8.52], [2.75, 1.85, 8.5], [1.61, 3.95, 9.48], [1.61, 7.17, 9.48], [4.22, 3.47, 10.15], [4.22, 0.24, 10.15], [0.08, 5.56, 10.94], [2.29, 1.85, 11.04], [2.63, 0.01, 11.12], [2.63, 3.69, 11.12], [2.97, 5.56, 11.18], [0.0, 1.85, 11.41], [1.12, 3.95, 12.24], [1.12, 7.17, 12.24], [3.73, 3.45, 12.69], [3.73, 0.25, 12.69], [2.58, 5.56, 13.58], [0.35, 1.85, 13.74], [0.0, 0.0, 13.79], [0.0, 3.7, 13.79], [4.89, 5.56, 13.84], [2.66, 1.85, 14.0], [1.52, 3.97, 14.9], [1.52, 7.15, 14.9], [4.14, 3.44, 15.32], [4.14, 0.26, 15.32], [0.04, 5.56, 16.22], [2.27, 1.85, 16.38], [2.62, 0.0, 16.43], [2.62, 3.7, 16.43], [2.97, 5.56, 16.48], [5.2, 1.85, 16.64], [1.1, 3.97, 17.54], [1.1, 7.15, 17.54], [3.72, 3.44, 17.96], [3.72, 0.26, 17.96], [2.58, 5.56, 18.86], [0.35, 1.85, 19.02], [0.0, 0.0, 19.07], [0.0, 3.7, 19.07], [4.89, 5.56, 19.12], [2.66, 1.85, 19.28], [1.52, 3.97, 20.18], [1.52, 7.15, 20.18], [4.14, 3.44, 20.6], [4.14, 0.26, 20.6], [0.04, 5.56, 21.5], [2.27, 1.85, 21.66], [2.62, 0.0, 21.71], [2.62, 3.7, 21.71], [2.97, 5.56, 21.76], [5.2, 1.85, 21.92], [1.1, 3.97, 22.82], [1.1, 7.15, 22.82], [3.72, 3.44, 23.24], [3.72, 0.26, 23.24], [2.58, 5.56, 24.14], [0.35, 1.85, 24.3], [0.0, 0.0, 24.35], [0.0, 3.7, 24.35], [4.89, 5.56, 24.4], [2.66, 1.85, 24.56], [1.51, 3.97, 25.45], [1.51, 7.15, 25.45], [4.12, 3.46, 25.9], [4.12, 0.25, 25.9], [5.22, 5.56, 26.72], [2.25, 1.85, 26.95], [2.62, 7.42, 27.02], [2.62, 3.7, 27.02], [2.91, 5.56, 27.09], [5.14, 1.85, 27.19], [0.98, 3.93, 27.99], [0.98, 7.18, 27.99], [3.59, 3.48, 28.6], [3.59, 0.22, 28.6], [2.58, 5.56, 29.51], [0.13, 1.85, 29.59], [0.13, 7.36, 29.54], [0.12, 3.76, 29.54], [4.89, 5.56, 29.69], [2.49, 1.85, 29.9], [1.47, 3.83, 30.62], [1.47, 7.28, 30.62], [3.56, 0.02, 56.51], [0.39, 0.01, 56.52], [4.6, 1.87, 54.97], [1.98, 1.87, 54.07], [4.6, 0.02, 53.12], [1.98, 0.02, 52.23], [0.94, 1.88, 50.69], [3.0, 1.87, 50.67], [4.76, 0.04, 47.66], [1.58, 0.02, 47.65], [0.55, 1.87, 46.1], [3.17, 1.87, 45.22], [0.54, 0.02, 44.25], [3.17, 0.02, 43.38], [2.13, 1.88, 41.84], [4.19, 1.87, 41.81], [0.7, 0.04, 38.8], [2.77, 0.02, 38.79], [1.73, 1.87, 37.25], [4.35, 1.88, 36.37], [1.74, 0.02, 35.4], [4.36, 0.01, 34.52], [3.39, 1.88, 32.88], [0.21, 1.87, 33.06], [3.56, 3.73, 56.51], [0.39, 3.72, 56.52], [4.6, 5.58, 54.97], [1.98, 5.58, 54.07], [4.6, 3.72, 53.12], [1.98, 3.73, 52.23], [0.94, 5.58, 50.69], [3.0, 5.57, 50.67], [4.76, 3.74, 47.66], [1.58, 3.72, 47.65], [0.55, 5.58, 46.1], [3.17, 5.58, 45.22], [0.54, 3.73, 44.25], [3.17, 3.73, 43.38], [2.13, 5.58, 41.84], [4.19, 5.57, 41.81], [0.7, 3.74, 38.8], [2.77, 3.72, 38.79], [1.73, 5.58, 37.25], [4.35, 5.58, 36.38], [1.74, 3.73, 35.4], [4.36, 3.74, 34.52], [3.39, 5.58, 32.89], [0.21, 5.58, 33.06]], "largest_force_eV_per_A": 0.07}, "run_times": ["structure search with the learned potential PET-MAD and D3 (138 atoms): 286 s on 16 vCPUs (AMD EPYC).", "r²SCAN+rVV10 potentials and edges of a bulk crystal in our DFT code, 2 runs (8 to 20 atoms): 8 to 11 s each on 16 vCPUs (AMD EPYC).", "HSE06 band edges of a bulk crystal in our DFT code, 2 runs (8 to 20 atoms): 9 to 27 s each on 16 vCPUs (AMD EPYC).", "r²SCAN+rVV10 relaxation of a slab in our DFT code, 3 runs (48 to 138 atoms): 45 to 810 s each on 16 vCPUs (AMD EPYC).", "r²SCAN+rVV10 single point of a slab in our DFT code (138 atoms): 686 s on 60 vCPUs (AMD EPYC).", "r²SCAN+rVV10 single point of a slab in our DFT code, 2 runs (48 to 90 atoms): 51 to 261 s each on 16 vCPUs (AMD EPYC, Intel Xeon)."]}